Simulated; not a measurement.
{"series": "Thermal ALD on C49-TiSi₂(021) with SiCl4 and then H2", "what_changes": "the metal's precursor", "about": "These values are gathered from the members' own records, and the series may have further members that aren't given here. A pair of members is compared in the methods that have both. The methods disagree on it if two put it in opposite orders, each by more than any stated margin, and it's otherwise too close to tell if one is within that margin. Signs are counted likewise. A percentage is null where the mean size is within the margin. Agreement between methods doesn't show that they're right.", "quantities": [{"quantity": "the lowest temperature at which the precursor by itself goes on depositing its metal, or a carbide, nitride, oxide or phosphide of it, in K", "methods_and_checks": ["Our own mean-field simulations of thermal ALD on one face of the film, every 25 °C from 50 to 650 °C, with rate constants from plane-wave DFT: rev-vdW-DF2's structures and vibrations, and each functional's single points. Doses are 10 Pa of the precursor for 2 s and 100 Pa of each co-reactant for 10 s. optB88-vdW is close kin to rev-vdW-DF2, and RPBE has no dispersion, which can give a molecule a false barrier to landing. The model has only the film's own surface and buries free carbon only where a quantity says so, so it can miss the decomposition that ends a real window. It assumes that by-products never return, so that an uphill cycle can run, that a dose of Si or B limits itself, and that just one layer of a compound film can react in a cycle, and mixes freely. It also assumes that H and a co-reactant's own species don't crowd the precursor's, though in DFT's layers they do. Many windows rest on that, so a note gives rev-vdW-DF2's value with shared crowding where it differs. Each cycle has its own list of steps, whose choice can change a carbon-bearing precursor's growth hundreds of times, and decide whether there is any. A full layer can jam, since a step's products need their whole size in it, which can give a false lack of growth. Growth can be very sensitive to those sizes: making one residue 7% smaller cut one cycle's a hundredfold, and giving fragments that differ only in H their own sizes, in place of one, moved some onsets by over 200 K, in several functionals alike. Growth counts as the film's where it's near its composition, the precursor doesn't go on depositing with its residues, and no one foreign solid stays favoured, with over one atom a nm² of its foreign elements on the face, through all the doses (in unlimited growth, the precursor's) of the last cycle, or of most of the last ones where they swing. One usually is after some dose, so a real film may be impure. Growth doesn't count as self-limited where a longer dose of the precursor, or of a co-reactant with Al or Zn, was found to raise the deposit steeply, to several layers. All four functionals put every checked deposition from a halide, a carbonyl or RuO4 too far uphill, by about half of its enthalpy's mean size, so a lack of growth, or etching, may be false even where they agree. This model missed our pass mark against published processes (70% of each outcome right, and temperatures within 50 K, better than guessing their median and 75% in order). So did an earlier version, whose cases guided its changes. It ran at its own doses, on flat faces, and is fitted to no case, but wasn't built blind to any. Growth counted, self-limited or not, at any temperature that the paper tried, unless one foreign solid stayed favoured. The figures are rev-vdW-DF2's. Its new cases are too few for a pass. Of 6 processes that grew the metal, it grew it in 3, but all of those are just old cases with one more dose. In 6 that grew an oxide or a nitride, it grew no metal, but nothing else either. For 7 precursors, its temperatures of decomposition were a mean 219 K from the published ones (42% of the absolute temperature; +162 K with its sign), or 120 K (23%; +40 K) if their carbon can become graphite, against 85 K for guessing their median. Many of the published ones are only upper bounds, and one is disputed. On the old cases, which are no test of the changes, it grew the metal in 19 of the 24 that did (RPBE in 4, and rev-vdW-DF2 in 2 if every adsorbate crowds every other), and wrongly in 3 of the 11 that didn't. It was off by 78 K (16%; +58 K) in 18 lowest reported temperatures of growth, against 47 K for guessing, and by 267 K (50%; +255 K) in 8 of decomposition, or 126 K (24%; +37 K) with graphite, against 86 K. Temperatures outside 50 to 650 °C count as those ends, and without graphite 9 of the 15 precursors didn't decompose below 650 °C. Most of the processes that grew the metal burn the ligands of Ru, Rh or Ir, and none confirms the model's growth from a chloride, or of a silicide or an aluminide. The model also missed our pass mark on published processes for Co, Cu, Ni, Pt, W and four nitrides, with no silicide or aluminide among them. They were listed beforehand, but the model was then changed after runs on closely related cycles, and a few weren't calculated. In rev-vdW-DF2 it grew the metal in 13 of 15 that did (7 if every adsorbate crowds every other, and 4 in RPBE), though two of those were only a Cu precursor's own decomposition. The count stayed at 13 until more of nitrogen's steps were added, which made it 14, but that came after these results had been seen, so the gain is no test. It grew the metal in just 2 of 12 more that had been set aside as poorer tests. It grew a conducting nitride in 2 of 10 that did, and only from 450 °C. Of 28 that gave an oxide, another nitride or nothing, it wrongly grew the conductor in 11 (4 with that crowding), and nothing in 14. With O₂ or O₃ as the only co-reactant, all 12 processes of Co, Cu, Ni and W really gave oxides, but it gave the metal in 7. It was off by a mean 122 K (23% of the absolute temperature; +89 K with its sign) in 11 lowest reported temperatures of growth, most of all on the nitrides, against 79 K for guessing their median. In 11 temperatures of decomposition, many only bounds and none on Cu or Ni, it was off by 264 K (51%; +264 K), or 135 K (26%; +84 K) with graphite, against 66 K. Those figures count as 650 °C the 2 that didn't grow below that, and the 7 that didn't decompose (1 with graphite)."], "members": [{"member": "Ti(C6H6)2", "note": "No temperature can be given in r²SCAN+rVV10 and RPBE. With shared crowding, 823 K. Any metal from the precursor by itself grows at this compound face's rates, though it would soon cover the face, so such growth may be false. The precursor's carbon has no sink in the model's main runs, so any that stays shuts the face, and limits the growth by assumption. A lack of deposition by the precursor alone, or a window's upper end, is therefore no sign that it's stable. In the other limit, if its carbon can also become graphite with no barrier, which may be too easy, the precursor alone first goes on depositing at 400 °C in rev-vdW-DF2. Only bare C atoms and chains become graphite, so any other fragments can jam the face, and delay that by over 100 K.", "rev-vdW-DF2": 898.0, "optB88-vdW": 798.0}, {"member": "Ti(CH3)2Cp2", "note": "No temperature can be given in rev-vdW-DF2, r²SCAN+rVV10, optB88-vdW and RPBE. The precursor's carbon has no sink in the model's main runs, so any that stays shuts the face, and limits the growth by assumption. A lack of deposition by the precursor alone, or a window's upper end, is therefore no sign that it's stable. In the other limit, if its carbon can also become graphite with no barrier, which may be too easy, the precursor alone first goes on depositing at 500 °C in rev-vdW-DF2. Only bare C atoms and chains become graphite, so any other fragments can jam the face, and delay that by over 100 K."}, {"member": "Ti(CH3)Cl3", "note": "No temperature can be given in rev-vdW-DF2, r²SCAN+rVV10, optB88-vdW and RPBE. With shared crowding, 598 K. The precursor's carbon has no sink in the model's main runs, so any that stays shuts the face, and limits the growth by assumption. A lack of deposition by the precursor alone, or a window's upper end, is therefore no sign that it's stable. In the other limit, if its carbon can also become graphite with no barrier, which may be too easy, the precursor alone first goes on depositing at 200 °C in rev-vdW-DF2. Only bare C atoms and chains become graphite, so any other fragments can jam the face, and delay that by over 100 K. In optB88-vdW the equations couldn't be integrated at some temperatures up to 400 °C, which count as giving no growth."}, {"member": "Ti(CH3CH(CH3)O)4", "note": "No temperature can be given in RPBE. With shared crowding, 648 K. Any metal from the precursor by itself grows at this compound face's rates, though it would soon cover the face, so such growth may be false. The precursor's carbon has no sink in the model's main runs, so any that stays shuts the face, and limits the growth by assumption. A lack of deposition by the precursor alone, or a window's upper end, is therefore no sign that it's stable. In the other limit, if its carbon can also become graphite with no barrier, which may be too easy, the precursor alone first goes on depositing at 200 °C in rev-vdW-DF2. Only bare C atoms and chains become graphite, so any other fragments can jam the face, and delay that by over 100 K.", "rev-vdW-DF2": 598.0, "r²SCAN+rVV10": 648.0, "optB88-vdW": 698.0}, {"member": "Ti(N(CH3)2)2Cl2", "note": "No temperature can be given in RPBE. With shared crowding, 798 K. Any metal from the precursor by itself grows at this compound face's rates, though it would soon cover the face, so such growth may be false. The precursor's carbon has no sink in the model's main runs, so any that stays shuts the face, and limits the growth by assumption. A lack of deposition by the precursor alone, or a window's upper end, is therefore no sign that it's stable. In the other limit, if its carbon can also become graphite with no barrier, which may be too easy, the precursor alone first goes on depositing at 175 °C in rev-vdW-DF2. Only bare C atoms and chains become graphite, so any other fragments can jam the face, and delay that by over 100 K.", "rev-vdW-DF2": 548.0, "r²SCAN+rVV10": 598.0, "optB88-vdW": 548.0}, {"member": "Ti(N(CH3)2)3Cp", "note": "No temperature can be given in rev-vdW-DF2, r²SCAN+rVV10, optB88-vdW and RPBE. The precursor's carbon has no sink in the model's main runs, so any that stays shuts the face, and limits the growth by assumption. A lack of deposition by the precursor alone, or a window's upper end, is therefore no sign that it's stable. In the other limit, if its carbon can also become graphite with no barrier, which may be too easy, the precursor alone first goes on depositing at 575 °C in rev-vdW-DF2. Only bare C atoms and chains become graphite, so any other fragments can jam the face, and delay that by over 100 K."}, {"member": "Ti(N(CH3)2)4", "note": "No temperature can be given in rev-vdW-DF2, r²SCAN+rVV10, optB88-vdW and RPBE. The precursor's carbon has no sink in the model's main runs, so any that stays shuts the face, and limits the growth by assumption. A lack of deposition by the precursor alone, or a window's upper end, is therefore no sign that it's stable. In the other limit, if its carbon can also become graphite with no barrier, which may be too easy, the precursor alone first goes on depositing at 600 °C in rev-vdW-DF2. Only bare C atoms and chains become graphite, so any other fragments can jam the face, and delay that by over 100 K."}, {"member": "TiBr4", "note": "None up to 923 K in rev-vdW-DF2, r²SCAN+rVV10, optB88-vdW and RPBE."}, {"member": "TiCl4", "note": "None up to 923 K in rev-vdW-DF2, r²SCAN+rVV10, optB88-vdW and RPBE."}, {"member": "TiCpCl3", "note": "No temperature can be given in rev-vdW-DF2, r²SCAN+rVV10, optB88-vdW and RPBE. The precursor's carbon has no sink in the model's main runs, so any that stays shuts the face, and limits the growth by assumption. A lack of deposition by the precursor alone, or a window's upper end, is therefore no sign that it's stable. In the other limit, if its carbon can also become graphite with no barrier, which may be too easy, the precursor alone first goes on depositing at 475 °C in rev-vdW-DF2. Only bare C atoms and chains become graphite, so any other fragments can jam the face, and delay that by over 100 K."}, {"member": "TiF4", "note": "None up to 923 K in rev-vdW-DF2, r²SCAN+rVV10, optB88-vdW and RPBE. TiF3 leaves as fast as its vapour pressure in the model allows at 375 to 400 °C in r²SCAN+rVV10; 325 to 350 °C in optB88-vdW. That rate is an upper bound, and the pressure can be several powers of ten off, so any etching, onset or end of growth there is unsure."}, {"member": "TiI4", "note": "None up to 923 K in rev-vdW-DF2, r²SCAN+rVV10, optB88-vdW and RPBE."}], "agreement": {"margin": 25.0, "all methods": {"on_each_member's_sign": {"agree": 3, "disagree": 0}, "on_each_pair's_order": {"agree": 3, "disagree": 0}}, "optB88-vdW against rev-vdW-DF2": {"on_each_member's_sign": {"agree": 3, "disagree": 0}, "on_each_pair's_order": {"agree": 3, "disagree": 0}, "mean_difference": 0.0, "mean_absolute_difference_as_percent_of_the_mean_size": 9.8, "mean_absolute_difference_in_changes_between_members_as_percent_of_their_mean_size": 57.1}, "r²SCAN+rVV10 against rev-vdW-DF2": {"on_each_member's_sign": {"agree": 2, "disagree": 0}, "on_each_pair's_order": {"agree": 1, "disagree": 0}, "mean_difference": 50.0, "mean_absolute_difference_as_percent_of_the_mean_size": 8.7, "mean_absolute_difference_in_changes_between_members_as_percent_of_their_mean_size": 0.0}}}, {"quantity": "the lowest temperature at which one dose of the precursor by itself leaves a C atom a nm² in broken ligands, in K", "methods_and_checks": ["Our own mean-field simulations of thermal ALD on one face of the film, every 25 °C from 50 to 650 °C, with rate constants from plane-wave DFT: rev-vdW-DF2's structures and vibrations, and each functional's single points. Doses are 10 Pa of the precursor for 2 s and 100 Pa of each co-reactant for 10 s. optB88-vdW is close kin to rev-vdW-DF2, and RPBE has no dispersion, which can give a molecule a false barrier to landing. The model has only the film's own surface and buries free carbon only where a quantity says so, so it can miss the decomposition that ends a real window. It assumes that by-products never return, so that an uphill cycle can run, that a dose of Si or B limits itself, and that just one layer of a compound film can react in a cycle, and mixes freely. It also assumes that H and a co-reactant's own species don't crowd the precursor's, though in DFT's layers they do. Many windows rest on that, so a note gives rev-vdW-DF2's value with shared crowding where it differs. Each cycle has its own list of steps, whose choice can change a carbon-bearing precursor's growth hundreds of times, and decide whether there is any. A full layer can jam, since a step's products need their whole size in it, which can give a false lack of growth. Growth can be very sensitive to those sizes: making one residue 7% smaller cut one cycle's a hundredfold, and giving fragments that differ only in H their own sizes, in place of one, moved some onsets by over 200 K, in several functionals alike. Growth counts as the film's where it's near its composition, the precursor doesn't go on depositing with its residues, and no one foreign solid stays favoured, with over one atom a nm² of its foreign elements on the face, through all the doses (in unlimited growth, the precursor's) of the last cycle, or of most of the last ones where they swing. One usually is after some dose, so a real film may be impure. Growth doesn't count as self-limited where a longer dose of the precursor, or of a co-reactant with Al or Zn, was found to raise the deposit steeply, to several layers. All four functionals put every checked deposition from a halide, a carbonyl or RuO4 too far uphill, by about half of its enthalpy's mean size, so a lack of growth, or etching, may be false even where they agree. This model missed our pass mark against published processes (70% of each outcome right, and temperatures within 50 K, better than guessing their median and 75% in order). So did an earlier version, whose cases guided its changes. It ran at its own doses, on flat faces, and is fitted to no case, but wasn't built blind to any. Growth counted, self-limited or not, at any temperature that the paper tried, unless one foreign solid stayed favoured. The figures are rev-vdW-DF2's. Its new cases are too few for a pass. Of 6 processes that grew the metal, it grew it in 3, but all of those are just old cases with one more dose. In 6 that grew an oxide or a nitride, it grew no metal, but nothing else either. For 7 precursors, its temperatures of decomposition were a mean 219 K from the published ones (42% of the absolute temperature; +162 K with its sign), or 120 K (23%; +40 K) if their carbon can become graphite, against 85 K for guessing their median. Many of the published ones are only upper bounds, and one is disputed. On the old cases, which are no test of the changes, it grew the metal in 19 of the 24 that did (RPBE in 4, and rev-vdW-DF2 in 2 if every adsorbate crowds every other), and wrongly in 3 of the 11 that didn't. It was off by 78 K (16%; +58 K) in 18 lowest reported temperatures of growth, against 47 K for guessing, and by 267 K (50%; +255 K) in 8 of decomposition, or 126 K (24%; +37 K) with graphite, against 86 K. Temperatures outside 50 to 650 °C count as those ends, and without graphite 9 of the 15 precursors didn't decompose below 650 °C. Most of the processes that grew the metal burn the ligands of Ru, Rh or Ir, and none confirms the model's growth from a chloride, or of a silicide or an aluminide. The model also missed our pass mark on published processes for Co, Cu, Ni, Pt, W and four nitrides, with no silicide or aluminide among them. They were listed beforehand, but the model was then changed after runs on closely related cycles, and a few weren't calculated. In rev-vdW-DF2 it grew the metal in 13 of 15 that did (7 if every adsorbate crowds every other, and 4 in RPBE), though two of those were only a Cu precursor's own decomposition. The count stayed at 13 until more of nitrogen's steps were added, which made it 14, but that came after these results had been seen, so the gain is no test. It grew the metal in just 2 of 12 more that had been set aside as poorer tests. It grew a conducting nitride in 2 of 10 that did, and only from 450 °C. Of 28 that gave an oxide, another nitride or nothing, it wrongly grew the conductor in 11 (4 with that crowding), and nothing in 14. With O₂ or O₃ as the only co-reactant, all 12 processes of Co, Cu, Ni and W really gave oxides, but it gave the metal in 7. It was off by a mean 122 K (23% of the absolute temperature; +89 K with its sign) in 11 lowest reported temperatures of growth, most of all on the nitrides, against 79 K for guessing their median. In 11 temperatures of decomposition, many only bounds and none on Cu or Ni, it was off by 264 K (51%; +264 K), or 135 K (26%; +84 K) with graphite, against 66 K. Those figures count as 650 °C the 2 that didn't grow below that, and the 7 that didn't decompose (1 with graphite)."], "members": [{"member": "Ti(C6H6)2", "note": "None up to 923 K in RPBE. With shared crowding, 648 K. Any metal from the precursor by itself grows at this compound face's rates, though it would soon cover the face, so such growth may be false. The precursor's carbon has no sink in the model's main runs, so any that stays shuts the face, and limits the growth by assumption. A lack of deposition by the precursor alone, or a window's upper end, is therefore no sign that it's stable. In the other limit, if its carbon can also become graphite with no barrier, which may be too easy, the precursor alone first goes on depositing at 400 °C in rev-vdW-DF2. Only bare C atoms and chains become graphite, so any other fragments can jam the face, and delay that by over 100 K.", "rev-vdW-DF2": 623.0, "r²SCAN+rVV10": 673.0, "optB88-vdW": 673.0}, {"member": "Ti(CH3)2Cp2", "note": "None up to 923 K in RPBE. Perhaps lower in rev-vdW-DF2, r²SCAN+rVV10 and optB88-vdW. The precursor's carbon has no sink in the model's main runs, so any that stays shuts the face, and limits the growth by assumption. A lack of deposition by the precursor alone, or a window's upper end, is therefore no sign that it's stable. In the other limit, if its carbon can also become graphite with no barrier, which may be too easy, the precursor alone first goes on depositing at 500 °C in rev-vdW-DF2. Only bare C atoms and chains become graphite, so any other fragments can jam the face, and delay that by over 100 K.", "rev-vdW-DF2": 323.0, "r²SCAN+rVV10": 323.0, "optB88-vdW": 323.0}, {"member": "Ti(CH3)Cl3", "note": "None up to 923 K in RPBE. Perhaps lower in rev-vdW-DF2, r²SCAN+rVV10 and optB88-vdW. With shared crowding, 473 K. The precursor's carbon has no sink in the model's main runs, so any that stays shuts the face, and limits the growth by assumption. A lack of deposition by the precursor alone, or a window's upper end, is therefore no sign that it's stable. In the other limit, if its carbon can also become graphite with no barrier, which may be too easy, the precursor alone first goes on depositing at 200 °C in rev-vdW-DF2. Only bare C atoms and chains become graphite, so any other fragments can jam the face, and delay that by over 100 K. In optB88-vdW the equations couldn't be integrated at some temperatures up to 400 °C, which count as giving no growth.", "rev-vdW-DF2": 323.0, "r²SCAN+rVV10": 323.0, "optB88-vdW": 323.0}, {"member": "Ti(CH3CH(CH3)O)4", "note": "None up to 923 K in RPBE. Any metal from the precursor by itself grows at this compound face's rates, though it would soon cover the face, so such growth may be false. The precursor's carbon has no sink in the model's main runs, so any that stays shuts the face, and limits the growth by assumption. A lack of deposition by the precursor alone, or a window's upper end, is therefore no sign that it's stable. In the other limit, if its carbon can also become graphite with no barrier, which may be too easy, the precursor alone first goes on depositing at 200 °C in rev-vdW-DF2. Only bare C atoms and chains become graphite, so any other fragments can jam the face, and delay that by over 100 K.", "rev-vdW-DF2": 398.0, "r²SCAN+rVV10": 448.0, "optB88-vdW": 448.0}, {"member": "Ti(N(CH3)2)2Cl2", "note": "None up to 923 K in RPBE. Perhaps lower in rev-vdW-DF2, r²SCAN+rVV10 and optB88-vdW. Any metal from the precursor by itself grows at this compound face's rates, though it would soon cover the face, so such growth may be false. The precursor's carbon has no sink in the model's main runs, so any that stays shuts the face, and limits the growth by assumption. A lack of deposition by the precursor alone, or a window's upper end, is therefore no sign that it's stable. In the other limit, if its carbon can also become graphite with no barrier, which may be too easy, the precursor alone first goes on depositing at 175 °C in rev-vdW-DF2. Only bare C atoms and chains become graphite, so any other fragments can jam the face, and delay that by over 100 K.", "rev-vdW-DF2": 323.0, "r²SCAN+rVV10": 323.0, "optB88-vdW": 323.0}, {"member": "Ti(N(CH3)2)3Cp", "note": "None up to 923 K in RPBE. Perhaps lower in rev-vdW-DF2, r²SCAN+rVV10 and optB88-vdW. With shared crowding, none. The precursor's carbon has no sink in the model's main runs, so any that stays shuts the face, and limits the growth by assumption. A lack of deposition by the precursor alone, or a window's upper end, is therefore no sign that it's stable. In the other limit, if its carbon can also become graphite with no barrier, which may be too easy, the precursor alone first goes on depositing at 575 °C in rev-vdW-DF2. Only bare C atoms and chains become graphite, so any other fragments can jam the face, and delay that by over 100 K.", "rev-vdW-DF2": 323.0, "r²SCAN+rVV10": 323.0, "optB88-vdW": 323.0}, {"member": "Ti(N(CH3)2)4", "note": "None up to 923 K in RPBE. Perhaps lower in rev-vdW-DF2, r²SCAN+rVV10 and optB88-vdW. The precursor's carbon has no sink in the model's main runs, so any that stays shuts the face, and limits the growth by assumption. A lack of deposition by the precursor alone, or a window's upper end, is therefore no sign that it's stable. In the other limit, if its carbon can also become graphite with no barrier, which may be too easy, the precursor alone first goes on depositing at 600 °C in rev-vdW-DF2. Only bare C atoms and chains become graphite, so any other fragments can jam the face, and delay that by over 100 K.", "rev-vdW-DF2": 323.0, "r²SCAN+rVV10": 323.0, "optB88-vdW": 323.0}, {"member": "TiCpCl3", "note": "None up to 923 K in RPBE. With shared crowding, 798 K. The precursor's carbon has no sink in the model's main runs, so any that stays shuts the face, and limits the growth by assumption. A lack of deposition by the precursor alone, or a window's upper end, is therefore no sign that it's stable. In the other limit, if its carbon can also become graphite with no barrier, which may be too easy, the precursor alone first goes on depositing at 475 °C in rev-vdW-DF2. Only bare C atoms and chains become graphite, so any other fragments can jam the face, and delay that by over 100 K.", "rev-vdW-DF2": 598.0, "r²SCAN+rVV10": 598.0, "optB88-vdW": 573.0}], "agreement": {"margin": 25.0, "all methods": {"on_each_member's_sign": {"agree": 8, "disagree": 0}, "on_each_pair's_order": {"agree": 17, "disagree": 0, "too_close_to_tell": 11}}, "r²SCAN+rVV10 against rev-vdW-DF2": {"on_each_member's_sign": {"agree": 8, "disagree": 0}, "on_each_pair's_order": {"agree": 17, "disagree": 0, "too_close_to_tell": 11}, "mean_difference": 12.5, "mean_absolute_difference_as_percent_of_the_mean_size": 3.1, "mean_absolute_difference_in_changes_between_members_as_percent_of_their_mean_size": 16.2}, "optB88-vdW against rev-vdW-DF2": {"on_each_member's_sign": {"agree": 8, "disagree": 0}, "on_each_pair's_order": {"agree": 17, "disagree": 0, "too_close_to_tell": 11}, "mean_difference": 9.38, "mean_absolute_difference_as_percent_of_the_mean_size": 3.9, "mean_absolute_difference_in_changes_between_members_as_percent_of_their_mean_size": 20.9}}}, {"quantity": "the lowest temperature at which the precursor by itself goes on depositing if its carbon can also become graphite with no barrier, in K", "methods_and_checks": ["Our own mean-field simulations of thermal ALD on one face of the film, every 25 °C from 50 to 650 °C, with rate constants from plane-wave DFT: rev-vdW-DF2's structures and vibrations, and each functional's single points. Doses are 10 Pa of the precursor for 2 s and 100 Pa of each co-reactant for 10 s. optB88-vdW is close kin to rev-vdW-DF2, and RPBE has no dispersion, which can give a molecule a false barrier to landing. The model has only the film's own surface and buries free carbon only where a quantity says so, so it can miss the decomposition that ends a real window. It assumes that by-products never return, so that an uphill cycle can run, that a dose of Si or B limits itself, and that just one layer of a compound film can react in a cycle, and mixes freely. It also assumes that H and a co-reactant's own species don't crowd the precursor's, though in DFT's layers they do. Many windows rest on that, so a note gives rev-vdW-DF2's value with shared crowding where it differs. Each cycle has its own list of steps, whose choice can change a carbon-bearing precursor's growth hundreds of times, and decide whether there is any. A full layer can jam, since a step's products need their whole size in it, which can give a false lack of growth. Growth can be very sensitive to those sizes: making one residue 7% smaller cut one cycle's a hundredfold, and giving fragments that differ only in H their own sizes, in place of one, moved some onsets by over 200 K, in several functionals alike. Growth counts as the film's where it's near its composition, the precursor doesn't go on depositing with its residues, and no one foreign solid stays favoured, with over one atom a nm² of its foreign elements on the face, through all the doses (in unlimited growth, the precursor's) of the last cycle, or of most of the last ones where they swing. One usually is after some dose, so a real film may be impure. Growth doesn't count as self-limited where a longer dose of the precursor, or of a co-reactant with Al or Zn, was found to raise the deposit steeply, to several layers. All four functionals put every checked deposition from a halide, a carbonyl or RuO4 too far uphill, by about half of its enthalpy's mean size, so a lack of growth, or etching, may be false even where they agree. This model missed our pass mark against published processes (70% of each outcome right, and temperatures within 50 K, better than guessing their median and 75% in order). So did an earlier version, whose cases guided its changes. It ran at its own doses, on flat faces, and is fitted to no case, but wasn't built blind to any. Growth counted, self-limited or not, at any temperature that the paper tried, unless one foreign solid stayed favoured. The figures are rev-vdW-DF2's. Its new cases are too few for a pass. Of 6 processes that grew the metal, it grew it in 3, but all of those are just old cases with one more dose. In 6 that grew an oxide or a nitride, it grew no metal, but nothing else either. For 7 precursors, its temperatures of decomposition were a mean 219 K from the published ones (42% of the absolute temperature; +162 K with its sign), or 120 K (23%; +40 K) if their carbon can become graphite, against 85 K for guessing their median. Many of the published ones are only upper bounds, and one is disputed. On the old cases, which are no test of the changes, it grew the metal in 19 of the 24 that did (RPBE in 4, and rev-vdW-DF2 in 2 if every adsorbate crowds every other), and wrongly in 3 of the 11 that didn't. It was off by 78 K (16%; +58 K) in 18 lowest reported temperatures of growth, against 47 K for guessing, and by 267 K (50%; +255 K) in 8 of decomposition, or 126 K (24%; +37 K) with graphite, against 86 K. Temperatures outside 50 to 650 °C count as those ends, and without graphite 9 of the 15 precursors didn't decompose below 650 °C. Most of the processes that grew the metal burn the ligands of Ru, Rh or Ir, and none confirms the model's growth from a chloride, or of a silicide or an aluminide. The model also missed our pass mark on published processes for Co, Cu, Ni, Pt, W and four nitrides, with no silicide or aluminide among them. They were listed beforehand, but the model was then changed after runs on closely related cycles, and a few weren't calculated. In rev-vdW-DF2 it grew the metal in 13 of 15 that did (7 if every adsorbate crowds every other, and 4 in RPBE), though two of those were only a Cu precursor's own decomposition. The count stayed at 13 until more of nitrogen's steps were added, which made it 14, but that came after these results had been seen, so the gain is no test. It grew the metal in just 2 of 12 more that had been set aside as poorer tests. It grew a conducting nitride in 2 of 10 that did, and only from 450 °C. Of 28 that gave an oxide, another nitride or nothing, it wrongly grew the conductor in 11 (4 with that crowding), and nothing in 14. With O₂ or O₃ as the only co-reactant, all 12 processes of Co, Cu, Ni and W really gave oxides, but it gave the metal in 7. It was off by a mean 122 K (23% of the absolute temperature; +89 K with its sign) in 11 lowest reported temperatures of growth, most of all on the nitrides, against 79 K for guessing their median. In 11 temperatures of decomposition, many only bounds and none on Cu or Ni, it was off by 264 K (51%; +264 K), or 135 K (26%; +84 K) with graphite, against 66 K. Those figures count as 650 °C the 2 that didn't grow below that, and the 7 that didn't decompose (1 with graphite)."], "members": [{"member": "Ti(C6H6)2", "note": "No temperature can be given in RPBE. Any metal from the precursor by itself grows at this compound face's rates, though it would soon cover the face, so such growth may be false. The precursor's carbon has no sink in the model's main runs, so any that stays shuts the face, and limits the growth by assumption. A lack of deposition by the precursor alone, or a window's upper end, is therefore no sign that it's stable. In the other limit, if its carbon can also become graphite with no barrier, which may be too easy, the precursor alone first goes on depositing at 400 °C in rev-vdW-DF2. Only bare C atoms and chains become graphite, so any other fragments can jam the face, and delay that by over 100 K.", "rev-vdW-DF2": 673.0, "r²SCAN+rVV10": 698.0, "optB88-vdW": 648.0}, {"member": "Ti(CH3)2Cp2", "note": "No temperature can be given in RPBE. With shared crowding, none. The precursor's carbon has no sink in the model's main runs, so any that stays shuts the face, and limits the growth by assumption. A lack of deposition by the precursor alone, or a window's upper end, is therefore no sign that it's stable. In the other limit, if its carbon can also become graphite with no barrier, which may be too easy, the precursor alone first goes on depositing at 500 °C in rev-vdW-DF2. Only bare C atoms and chains become graphite, so any other fragments can jam the face, and delay that by over 100 K.", "rev-vdW-DF2": 773.0, "r²SCAN+rVV10": 798.0, "optB88-vdW": 748.0}, {"member": "Ti(CH3)Cl3", "note": "No temperature can be given in RPBE. With shared crowding, 498 K. The precursor's carbon has no sink in the model's main runs, so any that stays shuts the face, and limits the growth by assumption. A lack of deposition by the precursor alone, or a window's upper end, is therefore no sign that it's stable. In the other limit, if its carbon can also become graphite with no barrier, which may be too easy, the precursor alone first goes on depositing at 200 °C in rev-vdW-DF2. Only bare C atoms and chains become graphite, so any other fragments can jam the face, and delay that by over 100 K. In optB88-vdW the equations couldn't be integrated at some temperatures up to 400 °C, which count as giving no growth.", "rev-vdW-DF2": 473.0, "r²SCAN+rVV10": 523.0, "optB88-vdW": 473.0}, {"member": "Ti(CH3CH(CH3)O)4", "note": "No temperature can be given in RPBE. With shared crowding, 498 K. Any metal from the precursor by itself grows at this compound face's rates, though it would soon cover the face, so such growth may be false. The precursor's carbon has no sink in the model's main runs, so any that stays shuts the face, and limits the growth by assumption. A lack of deposition by the precursor alone, or a window's upper end, is therefore no sign that it's stable. In the other limit, if its carbon can also become graphite with no barrier, which may be too easy, the precursor alone first goes on depositing at 200 °C in rev-vdW-DF2. Only bare C atoms and chains become graphite, so any other fragments can jam the face, and delay that by over 100 K.", "rev-vdW-DF2": 473.0, "r²SCAN+rVV10": 523.0, "optB88-vdW": 498.0}, {"member": "Ti(N(CH3)2)2Cl2", "note": "No temperature can be given in RPBE. With shared crowding, 798 K. Any metal from the precursor by itself grows at this compound face's rates, though it would soon cover the face, so such growth may be false. The precursor's carbon has no sink in the model's main runs, so any that stays shuts the face, and limits the growth by assumption. A lack of deposition by the precursor alone, or a window's upper end, is therefore no sign that it's stable. In the other limit, if its carbon can also become graphite with no barrier, which may be too easy, the precursor alone first goes on depositing at 175 °C in rev-vdW-DF2. Only bare C atoms and chains become graphite, so any other fragments can jam the face, and delay that by over 100 K.", "rev-vdW-DF2": 448.0, "r²SCAN+rVV10": 548.0, "optB88-vdW": 523.0}, {"member": "Ti(N(CH3)2)3Cp", "note": "No temperature can be given in RPBE. With shared crowding, none. The precursor's carbon has no sink in the model's main runs, so any that stays shuts the face, and limits the growth by assumption. A lack of deposition by the precursor alone, or a window's upper end, is therefore no sign that it's stable. In the other limit, if its carbon can also become graphite with no barrier, which may be too easy, the precursor alone first goes on depositing at 575 °C in rev-vdW-DF2. Only bare C atoms and chains become graphite, so any other fragments can jam the face, and delay that by over 100 K.", "rev-vdW-DF2": 848.0, "r²SCAN+rVV10": 923.0, "optB88-vdW": 848.0}, {"member": "Ti(N(CH3)2)4", "note": "No temperature can be given in RPBE. With shared crowding, none. The precursor's carbon has no sink in the model's main runs, so any that stays shuts the face, and limits the growth by assumption. A lack of deposition by the precursor alone, or a window's upper end, is therefore no sign that it's stable. In the other limit, if its carbon can also become graphite with no barrier, which may be too easy, the precursor alone first goes on depositing at 600 °C in rev-vdW-DF2. Only bare C atoms and chains become graphite, so any other fragments can jam the face, and delay that by over 100 K.", "rev-vdW-DF2": 873.0, "r²SCAN+rVV10": 923.0, "optB88-vdW": 898.0}, {"member": "TiCpCl3", "note": "No temperature can be given in RPBE. The precursor's carbon has no sink in the model's main runs, so any that stays shuts the face, and limits the growth by assumption. A lack of deposition by the precursor alone, or a window's upper end, is therefore no sign that it's stable. In the other limit, if its carbon can also become graphite with no barrier, which may be too easy, the precursor alone first goes on depositing at 475 °C in rev-vdW-DF2. Only bare C atoms and chains become graphite, so any other fragments can jam the face, and delay that by over 100 K.", "rev-vdW-DF2": 748.0, "r²SCAN+rVV10": 623.0, "optB88-vdW": 573.0}], "agreement": {"margin": 25.0, "all methods": {"on_each_member's_sign": {"agree": 8, "disagree": 0}, "on_each_pair's_order": {"agree": 22, "disagree": 1, "too_close_to_tell": 5}}, "r²SCAN+rVV10 against rev-vdW-DF2": {"on_each_member's_sign": {"agree": 8, "disagree": 0}, "on_each_pair's_order": {"agree": 22, "disagree": 1, "too_close_to_tell": 5}, "mean_difference": 31.2, "mean_absolute_difference_as_percent_of_the_mean_size": 9.4, "mean_absolute_difference_in_changes_between_members_as_percent_of_their_mean_size": 32.6}, "optB88-vdW against rev-vdW-DF2": {"on_each_member's_sign": {"agree": 8, "disagree": 0}, "on_each_pair's_order": {"agree": 22, "disagree": 1, "too_close_to_tell": 5}, "mean_difference": -12.5, "mean_absolute_difference_as_percent_of_the_mean_size": 6.6, "mean_absolute_difference_in_changes_between_members_as_percent_of_their_mean_size": 36.9}}}, {"quantity": "the width of the film's window of self-limited growth up to 400 °C, in K (25 for each temperature in it)", "methods_and_checks": ["Our own mean-field simulations of thermal ALD on one face of the film, every 25 °C from 50 to 650 °C, with rate constants from plane-wave DFT: rev-vdW-DF2's structures and vibrations, and each functional's single points. Doses are 10 Pa of the precursor for 2 s and 100 Pa of each co-reactant for 10 s. optB88-vdW is close kin to rev-vdW-DF2, and RPBE has no dispersion, which can give a molecule a false barrier to landing. The model has only the film's own surface and buries free carbon only where a quantity says so, so it can miss the decomposition that ends a real window. It assumes that by-products never return, so that an uphill cycle can run, that a dose of Si or B limits itself, and that just one layer of a compound film can react in a cycle, and mixes freely. It also assumes that H and a co-reactant's own species don't crowd the precursor's, though in DFT's layers they do. Many windows rest on that, so a note gives rev-vdW-DF2's value with shared crowding where it differs. Each cycle has its own list of steps, whose choice can change a carbon-bearing precursor's growth hundreds of times, and decide whether there is any. A full layer can jam, since a step's products need their whole size in it, which can give a false lack of growth. Growth can be very sensitive to those sizes: making one residue 7% smaller cut one cycle's a hundredfold, and giving fragments that differ only in H their own sizes, in place of one, moved some onsets by over 200 K, in several functionals alike. Growth counts as the film's where it's near its composition, the precursor doesn't go on depositing with its residues, and no one foreign solid stays favoured, with over one atom a nm² of its foreign elements on the face, through all the doses (in unlimited growth, the precursor's) of the last cycle, or of most of the last ones where they swing. One usually is after some dose, so a real film may be impure. Growth doesn't count as self-limited where a longer dose of the precursor, or of a co-reactant with Al or Zn, was found to raise the deposit steeply, to several layers. All four functionals put every checked deposition from a halide, a carbonyl or RuO4 too far uphill, by about half of its enthalpy's mean size, so a lack of growth, or etching, may be false even where they agree. This model missed our pass mark against published processes (70% of each outcome right, and temperatures within 50 K, better than guessing their median and 75% in order). So did an earlier version, whose cases guided its changes. It ran at its own doses, on flat faces, and is fitted to no case, but wasn't built blind to any. Growth counted, self-limited or not, at any temperature that the paper tried, unless one foreign solid stayed favoured. The figures are rev-vdW-DF2's. Its new cases are too few for a pass. Of 6 processes that grew the metal, it grew it in 3, but all of those are just old cases with one more dose. In 6 that grew an oxide or a nitride, it grew no metal, but nothing else either. For 7 precursors, its temperatures of decomposition were a mean 219 K from the published ones (42% of the absolute temperature; +162 K with its sign), or 120 K (23%; +40 K) if their carbon can become graphite, against 85 K for guessing their median. Many of the published ones are only upper bounds, and one is disputed. On the old cases, which are no test of the changes, it grew the metal in 19 of the 24 that did (RPBE in 4, and rev-vdW-DF2 in 2 if every adsorbate crowds every other), and wrongly in 3 of the 11 that didn't. It was off by 78 K (16%; +58 K) in 18 lowest reported temperatures of growth, against 47 K for guessing, and by 267 K (50%; +255 K) in 8 of decomposition, or 126 K (24%; +37 K) with graphite, against 86 K. Temperatures outside 50 to 650 °C count as those ends, and without graphite 9 of the 15 precursors didn't decompose below 650 °C. Most of the processes that grew the metal burn the ligands of Ru, Rh or Ir, and none confirms the model's growth from a chloride, or of a silicide or an aluminide. The model also missed our pass mark on published processes for Co, Cu, Ni, Pt, W and four nitrides, with no silicide or aluminide among them. They were listed beforehand, but the model was then changed after runs on closely related cycles, and a few weren't calculated. In rev-vdW-DF2 it grew the metal in 13 of 15 that did (7 if every adsorbate crowds every other, and 4 in RPBE), though two of those were only a Cu precursor's own decomposition. The count stayed at 13 until more of nitrogen's steps were added, which made it 14, but that came after these results had been seen, so the gain is no test. It grew the metal in just 2 of 12 more that had been set aside as poorer tests. It grew a conducting nitride in 2 of 10 that did, and only from 450 °C. Of 28 that gave an oxide, another nitride or nothing, it wrongly grew the conductor in 11 (4 with that crowding), and nothing in 14. With O₂ or O₃ as the only co-reactant, all 12 processes of Co, Cu, Ni and W really gave oxides, but it gave the metal in 7. It was off by a mean 122 K (23% of the absolute temperature; +89 K with its sign) in 11 lowest reported temperatures of growth, most of all on the nitrides, against 79 K for guessing their median. In 11 temperatures of decomposition, many only bounds and none on Cu or Ni, it was off by 264 K (51%; +264 K), or 135 K (26%; +84 K) with graphite, against 66 K. Those figures count as 650 °C the 2 that didn't grow below that, and the 7 that didn't decompose (1 with graphite)."], "members": [{"member": "Ti(C6H6)2", "note": "Any metal from the precursor by itself grows at this compound face's rates, though it would soon cover the face, so such growth may be false. The precursor's carbon has no sink in the model's main runs, so any that stays shuts the face, and limits the growth by assumption. A lack of deposition by the precursor alone, or a window's upper end, is therefore no sign that it's stable. In the other limit, if its carbon can also become graphite with no barrier, which may be too easy, the precursor alone first goes on depositing at 400 °C in rev-vdW-DF2. Only bare C atoms and chains become graphite, so any other fragments can jam the face, and delay that by over 100 K. ", "rev-vdW-DF2": 0.0, "r²SCAN+rVV10": 0.0, "optB88-vdW": 0.0, "RPBE": 0.0}, {"member": "Ti(CH3)2Cp2", "note": "The precursor's carbon has no sink in the model's main runs, so any that stays shuts the face, and limits the growth by assumption. A lack of deposition by the precursor alone, or a window's upper end, is therefore no sign that it's stable. In the other limit, if its carbon can also become graphite with no barrier, which may be too easy, the precursor alone first goes on depositing at 500 °C in rev-vdW-DF2. Only bare C atoms and chains become graphite, so any other fragments can jam the face, and delay that by over 100 K.", "rev-vdW-DF2": 0.0, "r²SCAN+rVV10": 0.0, "optB88-vdW": 0.0, "RPBE": 0.0}, {"member": "Ti(CH3)Cl3", "note": "The precursor's carbon has no sink in the model's main runs, so any that stays shuts the face, and limits the growth by assumption. A lack of deposition by the precursor alone, or a window's upper end, is therefore no sign that it's stable. In the other limit, if its carbon can also become graphite with no barrier, which may be too easy, the precursor alone first goes on depositing at 200 °C in rev-vdW-DF2. Only bare C atoms and chains become graphite, so any other fragments can jam the face, and delay that by over 100 K. In optB88-vdW the equations couldn't be integrated at some temperatures up to 400 °C, which count as giving no growth.", "rev-vdW-DF2": 0.0, "r²SCAN+rVV10": 0.0, "optB88-vdW": 0.0, "RPBE": 0.0}, {"member": "Ti(CH3CH(CH3)O)4", "note": "Any metal from the precursor by itself grows at this compound face's rates, though it would soon cover the face, so such growth may be false. The precursor's carbon has no sink in the model's main runs, so any that stays shuts the face, and limits the growth by assumption. A lack of deposition by the precursor alone, or a window's upper end, is therefore no sign that it's stable. In the other limit, if its carbon can also become graphite with no barrier, which may be too easy, the precursor alone first goes on depositing at 200 °C in rev-vdW-DF2. Only bare C atoms and chains become graphite, so any other fragments can jam the face, and delay that by over 100 K.", "rev-vdW-DF2": 0.0, "r²SCAN+rVV10": 0.0, "optB88-vdW": 0.0, "RPBE": 0.0}, {"member": "Ti(N(CH3)2)2Cl2", "note": "Any metal from the precursor by itself grows at this compound face's rates, though it would soon cover the face, so such growth may be false. The precursor's carbon has no sink in the model's main runs, so any that stays shuts the face, and limits the growth by assumption. A lack of deposition by the precursor alone, or a window's upper end, is therefore no sign that it's stable. In the other limit, if its carbon can also become graphite with no barrier, which may be too easy, the precursor alone first goes on depositing at 175 °C in rev-vdW-DF2. Only bare C atoms and chains become graphite, so any other fragments can jam the face, and delay that by over 100 K.", "rev-vdW-DF2": 0.0, "r²SCAN+rVV10": 0.0, "optB88-vdW": 0.0, "RPBE": 0.0}, {"member": "Ti(N(CH3)2)3Cp", "note": "The precursor's carbon has no sink in the model's main runs, so any that stays shuts the face, and limits the growth by assumption. A lack of deposition by the precursor alone, or a window's upper end, is therefore no sign that it's stable. In the other limit, if its carbon can also become graphite with no barrier, which may be too easy, the precursor alone first goes on depositing at 575 °C in rev-vdW-DF2. Only bare C atoms and chains become graphite, so any other fragments can jam the face, and delay that by over 100 K.", "rev-vdW-DF2": 0.0, "r²SCAN+rVV10": 0.0, "optB88-vdW": 0.0, "RPBE": 0.0}, {"member": "Ti(N(CH3)2)4", "note": "The precursor's carbon has no sink in the model's main runs, so any that stays shuts the face, and limits the growth by assumption. A lack of deposition by the precursor alone, or a window's upper end, is therefore no sign that it's stable. In the other limit, if its carbon can also become graphite with no barrier, which may be too easy, the precursor alone first goes on depositing at 600 °C in rev-vdW-DF2. Only bare C atoms and chains become graphite, so any other fragments can jam the face, and delay that by over 100 K.", "rev-vdW-DF2": 0.0, "r²SCAN+rVV10": 0.0, "optB88-vdW": 0.0, "RPBE": 0.0}, {"member": "TiBr4", "rev-vdW-DF2": 0.0, "r²SCAN+rVV10": 0.0, "optB88-vdW": 0.0, "RPBE": 0.0}, {"member": "TiCl4", "rev-vdW-DF2": 0.0, "r²SCAN+rVV10": 0.0, "optB88-vdW": 0.0, "RPBE": 0.0}, {"member": "TiCpCl3", "note": "The precursor's carbon has no sink in the model's main runs, so any that stays shuts the face, and limits the growth by assumption. A lack of deposition by the precursor alone, or a window's upper end, is therefore no sign that it's stable. In the other limit, if its carbon can also become graphite with no barrier, which may be too easy, the precursor alone first goes on depositing at 475 °C in rev-vdW-DF2. Only bare C atoms and chains become graphite, so any other fragments can jam the face, and delay that by over 100 K.", "rev-vdW-DF2": 0.0, "r²SCAN+rVV10": 0.0, "optB88-vdW": 0.0, "RPBE": 0.0}, {"member": "TiF4", "note": "TiF3 leaves as fast as its vapour pressure in the model allows at 375 to 450 °C in r²SCAN+rVV10; 325 to 350 °C in optB88-vdW. That rate is an upper bound, and the pressure can be several powers of ten off, so any etching, onset or end of growth there is unsure.", "rev-vdW-DF2": 0.0, "r²SCAN+rVV10": 0.0, "optB88-vdW": 0.0, "RPBE": 0.0}, {"member": "TiI4", "note": "Up to 400 °C the film is etched as TiI3 (which is assumed to be as volatile as TiBr3) in only some functionals (400 °C in RPBE), so that may be their error.", "rev-vdW-DF2": 0.0, "r²SCAN+rVV10": 0.0, "optB88-vdW": 0.0, "RPBE": 0.0}], "agreement": {"margin": 25.0, "all methods but RPBE": {"on_each_member's_sign": {"agree": 0, "disagree": 0, "too_close_to_tell": 12}, "on_each_pair's_order": {"agree": 0, "disagree": 0, "too_close_to_tell": 66}}, "all methods": {"on_each_member's_sign": {"agree": 0, "disagree": 0, "too_close_to_tell": 12}, "on_each_pair's_order": {"agree": 0, "disagree": 0, "too_close_to_tell": 66}}, "r²SCAN+rVV10 against rev-vdW-DF2": {"on_each_member's_sign": {"agree": 0, "disagree": 0, "too_close_to_tell": 12}, "on_each_pair's_order": {"agree": 0, "disagree": 0, "too_close_to_tell": 66}, "mean_difference": 0.0, "mean_absolute_difference_as_percent_of_the_mean_size": null, "mean_absolute_difference_in_changes_between_members_as_percent_of_their_mean_size": null}, "optB88-vdW against rev-vdW-DF2": {"on_each_member's_sign": {"agree": 0, "disagree": 0, "too_close_to_tell": 12}, "on_each_pair's_order": {"agree": 0, "disagree": 0, "too_close_to_tell": 66}, "mean_difference": 0.0, "mean_absolute_difference_as_percent_of_the_mean_size": null, "mean_absolute_difference_in_changes_between_members_as_percent_of_their_mean_size": null}, "RPBE against rev-vdW-DF2": {"on_each_member's_sign": {"agree": 0, "disagree": 0, "too_close_to_tell": 12}, "on_each_pair's_order": {"agree": 0, "disagree": 0, "too_close_to_tell": 66}, "mean_difference": 0.0, "mean_absolute_difference_as_percent_of_the_mean_size": null, "mean_absolute_difference_in_changes_between_members_as_percent_of_their_mean_size": null}}}]}